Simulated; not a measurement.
{"formula": "CeCm4N5", "space_group": "R-3m", "property": "orbital make-up of the electronic states", "method": {"name": "r²SCAN, with Löwdin's projections of the states", "program": "our DFT code", "known_error": "In our tests on 61 crystals, our DFT code and VASP agreed within 0.05 eV on a centre and 1 point on a share nine times in ten, but another choice of orbitals often changes a share by 10 to 60% of itself, and typically moves a centre by 0.1 eV, or by 0.3 for an early metal's d and 0.7 for a metal's p."}, "notes": ["Our DFT code projects the states on free atoms' orbitals, made orthogonal by Löwdin's method, and our own script averages over energy, so counts and shares are approximate.", "A shell's centre is the mean energy of the middle 80% of its filled states, over all its element's atoms, and its marks are the means around their 10% and 90% points. Its count includes its share of the bonds, so a formally empty shell has one too.", "What a shell has below the lowest energy that is counted, as in the 2s bands of N, O and F, is left out, so its count can be short.", "Energies are from the Fermi level, and states are counted down to −12 eV. A shell may have gaps between its marks, so its centre is a mean and needn't be a level. Weight in a distant band can pull a mark far out, and the centre too.", "In reality the 5f states of Cm are much changed by spin–orbit coupling and by correlation, which are left out, so their figures are only a rough guide.", "Densities of states are of both spins, and are converged to about 5%, except beside narrow peaks and in dips. Those at the Fermi level are averaged over about 0.1 eV, so beside a steep edge they take in its tail.", "The rest of the states lies in shells that aren't named, such as most elements' outer s, or in no orbital, as between the atoms. Most metals' empty p shells aren't projected on, so their neighbours' counts and shares take in part of that weight.", "The d shells of Ce and Cm are wide enough to take in part of the neighbours' states, so their weight in the filled states and at the Fermi level can be too high.", "These states are calculated without spin–orbit coupling, which would split Ce 4f.", "The remaining notes are on the crystal's structure and ground state.", "Nearly all the compounds of Cm from which the hull is built are copies of like elements' compounds, so a missing competing phase is likelier than usual.", "r²SCAN leaves the 4f electron of trivalent Ce at the Fermi level, which can make an insulator a metal. A partly filled 4f shell has several states in r²SCAN, and a calculation can end in one that is up to 0.1 eV per atom above the lowest.", "r²SCAN can give a metal moments that are too large, or that the real one lacks, and can choose the wrong order."], "caution": "The crystal's structure or ground state is in some doubt; see the notes after the results.", "values": {"filled_shells": {"Ce 5d": {"electrons_per_atom": 1.6, "centre_eV": -2.93, "lower_mark_eV": -4.3, "upper_mark_eV": -1.1}, "Ce 4f": {"electrons_per_atom": 1.0, "centre_eV": -1.1, "lower_mark_eV": -3.1, "upper_mark_eV": -0.1}, "Cm 6d": {"electrons_per_atom": 1.5, "centre_eV": -2.95, "lower_mark_eV": -4.6, "upper_mark_eV": -1.3}, "Cm 5f": {"electrons_per_atom": 7.1, "centre_eV": -2.89, "lower_mark_eV": -3.6, "upper_mark_eV": -2.1}, "N 2p": {"electrons_per_atom": 4.0, "centre_eV": -2.96, "lower_mark_eV": -4.4, "upper_mark_eV": -1.7}}, "states_at_the_fermi_level_per_eV_per_atom": 0.2, "mean_states_per_eV_per_atom_in_ranges_from_the_fermi_level": {"−1.5 to 0 eV": 0.23, "−0.3 to 0 eV": 0.29, "0 to 0.3 eV": 0.25, "0 to 1.5 eV": 1.0}, "shares_at_the_fermi_level_percent": {"Ce 4f": 58, "Cm 6d": 20, "Ce 5d": 8, "N 2p": 8, "Cm 5f": 5, "the rest": 1}, "states_at_the_fermi_level_per_eV_per_atom_of_its_element": {"Ce 5d": 0.17, "Ce 4f": 1.17, "Cm 6d": 0.1, "Cm 5f": 0.025, "N 2p": 0.031}}, "structure": {"cell": {"a": 3.565, "c": 43.686}, "sites": [["Ce", "3a", 0, 0, 0], ["Cm", "6c", 0, 0, 0.1998], ["Cm", "6c", 0, 0, 0.4008], ["N", "3b", 0, 0, 0.5], ["N", "6c", 0, 0, 0.0998], ["N", "6c", 0, 0, 0.3006]], "relaxed_in": "r²SCAN", "starting_structure": "a guess, made by putting other elements into another crystal's structure, with its cell estimated from like compounds, by learned potentials and a fit to DFT's volumes"}, "ground_state": {"method": "r²SCAN", "program": "our DFT code", "energy_above_hull_meV_per_atom": 0, "magnetic_order": "ferromagnetic", "kind_of_order_is_decided_in_this_method": false}, "notes_on_the_results": {"notes": ["Within 1.5 eV of the Fermi level the density of states, per eV and atom and averaged over about 0.1 eV, is highest (2.48) at +1.05 eV. It stays above half of that from +0.83 to +1.23 eV. Within 1.5 eV of the Fermi level it is lowest (0.090) at −0.55 eV.", "The remaining notes are on the crystal's structure and ground state.", "The magnetic order is undecided, since the lowest states are too close to rank with confidence."]}, "run_times": {"this_property": ["Our DFT code, r²SCAN single point with density of states (10 atoms, 12×12×12 k-mesh, 21×21×21 k-mesh for the density of states, spin-polarised): 3.1 min on 16 vCPUs (Intel Xeon)."]}}